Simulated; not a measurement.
{"formula": "La8Sb3P3", "space_group": "C2", "property": "plasma frequency and Fermi velocity", "method": {"name": "r²SCAN+rVV10", "program": "The DFT code and BoltzTraP2 26.3.1", "known_error": "In our tests on 28 metals, its plasma frequencies missed the measured ones by 13% in the median and were mostly too high, most of all in the magnets Fe and FeSn, at 1.7 and 2.6 times the measured."}, "notes": ["BoltzTraP2 interpolated the bands from 375 irreducible k-points. The sums over the Fermi surface are at 300 K, without spin–orbit coupling. The plasma frequency is Drude's, unscreened. All electrons are taken to have one mean free path λ, which isn't calculated. Correlations that make electrons heavier are left out.", "These are the figures of the magnetic order that is given, and can change much with that order."], "caution": "The crystal's structure or ground state is in some doubt; see the notes after the results.", "structure": {"cell": {"a": 13.15, "b": 9.295, "c": 9.302, "beta": 133.96}, "sites": [["La", "4c", 0.0759, 0, 0.4011], ["La", "4c", 0.0814, 0.6163, 0.2769], ["La", "4c", 0.161, 0.3748, 0.7135], ["La", "4c", 0.1916, 0.228, 0.1386], ["Sb", "2a", 0, 0.9195, 0], ["Sb", "4c", 0.2437, 0.5548, 0.1098], ["P", "2b", 0, 0.6887, 0.5], ["P", "4c", 0.128, 0.3053, 0.3737]], "relaxed_in": "r²SCAN+rVV10", "starting_structure": "a guess, made by putting other elements into another crystal's structure, and relaxing or resizing it with learned potentials"}, "values": {"plasma_frequency_eV": 1.58, "rms_fermi_velocity_1e5_m_per_s": 1.85, "resistivity_times_mean_free_path_1e-16_ohm_m2": 39.3, "lowest_plasma_frequency_eV": 1.34, "highest_plasma_frequency_eV": 1.89, "resistivity_times_mean_free_path_along_best_axis_1e-16_ohm_m2": 28.6, "resistivity_times_mean_free_path_along_worst_axis_1e-16_ohm_m2": 51.0, "spin_polarisation_of_current_percent": -12}, "ground_state": {"method": "r²SCAN+rVV10", "program": "dft", "energy_above_hull_meV_per_atom": 61, "magnetic_order": "ferromagnetic", "kind_of_order_is_decided_in_this_method": false}, "notes_on_the_results": {"notes": ["The plasma frequency is 1.89 eV along c, 1.46 along b and 1.34 normal to the bc plane, with a root mean square of 1.58.", "The resistivity times λ is 28.6 × 10⁻¹⁶ Ω m² at 2° from c, 46.1 along b and 51.0 at 2° from the normal to the bc plane, with a harmonic mean of 39.3.", "The mean plasma frequency is 1.05 eV for the majority spin and 1.19 eV for the minority spin, which add in squares. In these sums the two spins have 0.40 and 0.42 states per eV and atom, with root-mean-square velocities of 1.76 and 1.93 × 10⁵ m/s. With one relaxation time, the current's spin polarisation is 12%, in favour of the minority spin.", "The remaining notes are on the crystal's structure and ground state.", "The magnetic order is undecided, since a rougher run with opposed spins, which are slight within the atomic spheres, ended near or below parallel spins and wasn't followed up. DFT often gives a metal weak moments that the real one lacks, so this one's may not be real."]}, "run_times": {"this_property": ["r²SCAN+rVV10 single point with band energies, 5 runs (14 atoms, 6×6×6 k-mesh, spin-polarised): from 1.7 min (bands at 143 k-points) to 4.4 min (bands at 57 k-points) on 16 vCPUs, summing to 13 min.", "BoltzTraP2, band interpolation and Boltzmann transport, 3 runs (14 atoms, 12 bands): from 4 s (57 irreducible k-points) to 5 s (375 irreducible k-points) on 4 vCPUs (AMD EPYC), summing to 13 s.", "Together these used 3.4 vCPU-hours."]}}